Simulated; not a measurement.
{"formula": "La3As2", "space_group": "R-3m", "property": "orbital make-up of the electronic states", "method": {"name": "r²SCAN+rVV10, with Löwdin's projections of the states", "program": "our DFT code", "known_error": "In our tests on 61 crystals, our DFT code and VASP agreed within 0.05 eV on a centre and 1 point on a share nine times in ten, but another choice of orbitals often changes a share by 10 to 60% of itself, and typically moves a centre by 0.1 eV, or by 0.3 for an early metal's d and 0.7 for a metal's p."}, "notes": ["Our DFT code projects the states on free atoms' orbitals, made orthogonal by Löwdin's method, and our own script averages over energy, so counts and shares are approximate.", "A shell's centre is the mean energy of the middle 80% of its filled states, over all its element's atoms, and its marks are the means around their 10% and 90% points. Its count includes its share of the bonds, so a formally empty shell has one too.", "Energies are from the Fermi level, and states are counted down to −12 eV, or −17 for La 5d, As 4s and As 4p. A shell may have gaps between its marks, so its centre is a mean and needn't be a level. Weight in a distant band can pull a mark far out, and the centre too.", "Densities of states are of both spins, and are converged to about 5%, except beside narrow peaks and in dips. Those at the Fermi level are averaged over about 0.1 eV, so beside a steep edge they take in its tail.", "The rest of the states lies in shells that aren't named, such as most elements' outer s, or in no orbital, as between the atoms. Most metals' empty p shells aren't projected on, so their neighbours' counts and shares take in part of that weight.", "The d shell of La is wide enough to take in part of the neighbours' states, so its weight in the filled states and at the Fermi level can be too high.", "The f shell of La is empty in the free atom, so its count is mixed in from other states, and its weight in the filled states and at the Fermi level depends much on the projection.", "The remaining notes are on the crystal's structure and ground state.", "r²SCAN+rVV10 can give a metal moments that are too large, or that the real one lacks, and can choose the wrong order."], "values": {"filled_shells": {"La 5d": {"electrons_per_atom": 2.0, "centre_eV": null, "lower_mark_eV": null, "upper_mark_eV": -0.4}, "La 4f": {"electrons_per_atom": 0.1, "centre_eV": -1.73, "lower_mark_eV": -4.5, "upper_mark_eV": -0.3}, "As 4s": {"electrons_per_atom": 1.5, "centre_eV": -10.27, "lower_mark_eV": -10.5, "upper_mark_eV": -10.1}, "As 4p": {"electrons_per_atom": 3.7, "centre_eV": -2.37, "lower_mark_eV": -3.3, "upper_mark_eV": -1.7}}, "states_at_the_fermi_level_per_eV_per_atom": 0.33, "mean_states_per_eV_per_atom_in_ranges_from_the_fermi_level": {"−1.5 to 0 eV": 0.4, "−0.3 to 0 eV": 0.36, "0 to 0.3 eV": 0.31, "0 to 1.5 eV": 0.87}, "shares_at_the_fermi_level_percent": {"La 5d": 76, "La 4f": 9, "As 4p": 7, "As 4s": 1, "the rest": 7}, "states_at_the_fermi_level_per_eV_per_atom_of_its_element": {"La 5d": 0.41, "La 4f": 0.048, "As 4s": 0.006, "As 4p": 0.054}}, "structure": {"cell": {"a": 4.309, "c": 30.78}, "sites": [["La", "3a", 0, 0, 0], ["La", "6c", 0, 0, 0.2198], ["As", "6c", 0, 0, 0.3924]], "relaxed_in": "r²SCAN+rVV10", "starting_structure": "a guess, made by putting other elements into a known structure and scaling its cell"}, "ground_state": {"method": "r²SCAN+rVV10", "program": "our DFT code", "energy_above_hull_meV_per_atom": 59, "magnetic_order": "antiferromagnetic"}, "notes_on_the_results": {"notes": ["Part of La 5d lies far down, among the s bands, which pull its lower mark down to −6.3 eV, and can pull its centre too, which comes out at −1.90 eV, so neither is given as a value.", "Within 1.5 eV of the Fermi level the density of states, per eV and atom and averaged over about 0.1 eV, is highest (1.74) at the upper end of that range. Unaveraged, it is under 0.002, as in a gap or a very light band, from about −1.52 to −1.22 eV."]}, "run_times": {"this_property": ["Our DFT code, r²SCAN+rVV10 single point with density of states, 2 runs (10 atoms, 10×10×10 k-mesh, 18×18×18 k-mesh for the density of states, spin-polarised): 2.5 to 3.2 min each on 16 vCPUs (AMD EPYC)."]}}